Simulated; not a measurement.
{"reaction": "AlF3 + SiHCl → Al(SiHClF)F2", "what": "Insertion in the gas: SiHCl inserts into the Al–F bond.", "about": "One reaction of two uncharged molecules in the gas. The first is a precursor for atomic layer or chemical vapour deposition, a fragment of one or the product of its earlier exchanges, and the other a co-reactant, etchant, by-product or radical that it may meet. Such reactions run where doses overlap, and are only analogues of those on a surface. The reaction was listed by rule, so the same pair may react faster in another way, and its molecules may never have been made. Each is taken as a monomer, though some, such as BH3 and many of Al's, dimerise. Formulas show which atoms are joined, and no multiple bonds.", "method": {"program": "PySCF 2.15.1, in Gaussian basis sets with density fitting. Elements beyond Kr have scalar-relativistic core potentials, and lighter ones no relativity.", "search": "The learned potential OrbMol-v2 searched each molecule's shapes, conformers and spins. It sought the path from random guesses with the bonds half made, and by drawing the free molecules together, and followed each saddle down on both sides. Isomers of one complex are taken to interconvert freely.", "structures": "The lowest few forms of each molecule and the lowest path's saddles were relaxed in ωB97X-D3(BJ), in def2-TZVP with def2-SVP on C and H. So were that path's intermediates, and the reactants' complex and the deepest one where the potential binds them by over 34 kJ/mol, in one whole spin. That functional also gave the harmonic vibrations (by finite differences), the dipoles, the Mayer bond orders and the Hirshfeld charges, whose free atoms are spherical, spin-restricted Hartree–Fock ones.", "energies": "Single points on those structures in def2-TZVPD, with no counterpoise correction. ωB97M-V is the main method, and each molecule has the spin that is lowest in it. Open shells are unrestricted, and so is a singlet saddle, pair's complex or molecule with a partly filled d shell, where ωB97X-D3(BJ) finds that lower. Those states were tested for stability only in that functional, from which the others start. The d⁰ molecules of Cr, Ru and Os were tested too, unless a doubt says otherwise, but are taken as open shells only where all four functionals prefer that by 8 kJ/mol or more, since exact exchange favours it. Other singlet molecules are restricted and untested. r²SCAN has no exact exchange, and usually puts barriers too low. Spin–orbit coupling is left out, but for the levels of free O, OH and halogen atoms, which are from separate first-order PBE0 runs in our DFT code.", "CCSD(T)": "On restricted Hartree–Fock orbitals with a frozen core, in def2-TZVPP, plus MP2's change on going to def2-QZVPP. It isn't extrapolated to a complete basis. Transition metals' outer s and p shells, and the d shells of Ga to Br and In to I, are correlated in these valence bases with no counterpoise correction, which overbinds their saddles and complexes (by up to 26 kJ/mol, or 39%, in a few tests in MP2).", "thermal_terms": "Ideal gases at 1 bar, of rigid rotors with unscaled harmonic vibrations, each in one conformer. The entropy of modes under about 100 cm⁻¹ is damped by Grimme's formula. All the methods share these terms.", "rates": "Transition-state theory from the free reactants over each saddle, with Eckart's tunnelling. That is in series with their meeting, as hard spheres 5 Å across, and with the products' parting, by detailed balance with such a meeting (or for a single product, with its falling apart at kT/h). They're forward rates, in the limit of high pressure, with any complex in a steady state. An error of 10 kJ/mol changes one eightfold at 300 °C. The shared entropies' error can be tenfold too, and isn't in the spread."}, "known_errors": ["Against measurements on small molecules, ωB97M-V missed three of our five marks. Its reaction enthalpies are off by 7 kJ/mol on average (8%) in 27 cases with no transition metal, which passed, and by 20 (24%) in 14 with one, which missed. Its 16 rates of abstraction are off threefold on average, which passed. Its 12 other rates are off twentyfold, and their changes between like cases by 106%, which missed. The worst are its only two of transition metals: Ti(NMe2)4 with NH3 is ten million times too slow, for no known reason, and Fe(CO)4 with H2, which changes spin, 20,000 times too fast. Its 20 activation energies are off by 7 kJ/mol (42%), which missed. In that order CCSD(T), which lacks that Ti case, is off by 6%, 16%, elevenfold, eightfold and 21%. Four more cases have no calculated rate. Nearly all the rates are of silanes and germanes, and none is of Mo, W, Ru, Rh or Ir, nor of an exchange between centres, a silylation, an addition to an oxo or a transfer of O.", "In 47 random cases with a rate, most of them small, a separate search from other random starts gave one over ten times higher in 1 (2%), by 300,000 times, and over ten times lower in 2.", "DFT refines only the potential's lowest saddle for a stage, unless that fails. "], "molecules": {"AlF3": {"spin": "singlet", "reacting_bonds": ["Al–F 1.64 Å, order 1.15"], "charges_e": ["Al +0.86"], "dipole_D": 0.0, "symmetry_number": 6}, "SiHCl": {"spin": "singlet", "dipole_D": 1.05, "symmetry_number": 1}, "Al(SiHClF)F2": {"spin": "singlet", "reacting_bonds": ["Al–Si 2.43 Å, order 0.91", "Si–F 1.60 Å, order 1.10"], "charges_e": ["Al +0.64", "Si +0.31"], "dipole_D": 1.3, "symmetry_number": 1}}, "the_parted_bond_in_the_product": "Al–F 3.34 Å, order 0.02", "reaction_enthalpy_at_298_K_kJ_mol": {"ωB97M-V": -138.5, "PW6B95-D3(BJ)": -150.3, "PBE0-D3(BJ)": -164.1, "r²SCAN-D4": -163.7, "CCSD(T)": -140.8, "range": "25.6 kJ/mol, 17% of their mean size", "signs": "agree"}, "of_which_zero_point_kJ_mol": 10.7, "reaction_entropy_at_298_K_J_mol_K": -141.9, "ωB97M-V_reaction_free_energy_at_1_bar_kJ_mol": {"100 °C": -84.8, "200 °C": -69.6, "300 °C": -54.5, "400 °C": -39.3}, "paths": [{"whole_spin": "singlet", "tries": 64, "path": "The lowest found. A lower one may exist.", "stages": [{"saddle_between": "the reactants' complex and the product, by descents in DFT", "imaginary_mode_cm-1": "44i", "enthalpy_over_the_free_reactants_at_298_K_kJ_mol": {"ωB97M-V": -70.3, "PW6B95-D3(BJ)": -79.1, "PBE0-D3(BJ)": -84.9, "r²SCAN-D4": -86.7, "CCSD(T)": -66.5, "range": "20.2 kJ/mol, 26% of their mean size", "signs": "agree"}, "of_which_zero_point_kJ_mol": 5.8, "entropy_at_298_K_J_mol_K": -149.0, "parting": ["Al–F 1.68 Å, order 1.00"], "forming": ["Al–Si 2.52 Å, order 0.51", "Si–F 2.90 Å, order 0.05"], "charge_on_the_first_reactants_atoms_e": -0.37, "structure_Å": "Al 0.00 0.00 0.00; F 0.72 -1.27 -0.79; F 0.93 1.38 0.19; F -1.11 -0.33 1.18; Si -1.19 1.32 -1.79; H -0.69 1.81 -3.11; Cl -2.88 2.39 -1.54"}], "lowest_complexes_found": [{"what": "the reactants' complex", "enthalpy_over_the_free_reactants_at_298_K_kJ_mol": {"ωB97M-V": -133.8, "PW6B95-D3(BJ)": -135.5, "PBE0-D3(BJ)": -133.3, "r²SCAN-D4": -137.0, "range": "3.7 kJ/mol, 3% of their mean size", "signs": "agree"}, "entropy_at_298_K_J_mol_K": -153.9, "parting": ["Al–F 1.79 Å, order 0.63"], "forming": ["Al–Si 2.98 Å, order 0.04", "Si–F 1.87 Å, order 0.53"], "other_bonds_between_the_two": ["Al–Cl 2.22 Å, order 0.75"], "charge_on_the_first_reactants_atoms_e": -0.12}, {"what": "an intermediate with both the old and the new bonds, off the path that was found", "enthalpy_over_the_free_reactants_at_298_K_kJ_mol": {"ωB97M-V": -106.6, "PW6B95-D3(BJ)": -111.8, "PBE0-D3(BJ)": -110.9, "r²SCAN-D4": -116.1, "range": "9.5 kJ/mol, 9% of their mean size", "signs": "agree"}, "entropy_at_298_K_J_mol_K": -152.6, "parting": ["Al–F 1.79 Å, order 0.64"], "forming": ["Al–Si 2.72 Å, order 0.23", "Si–F 1.89 Å, order 0.51"], "other_bonds_between_the_two": ["Al–H 1.70 Å, order 0.48"], "charge_on_the_first_reactants_atoms_e": -0.09}]}], "rates": {"°C": [100, 200, 300, 400], "log10_rate_constant_cm3_per_molecule_and_s": {"ωB97M-V": [-9.4, -9.4, -9.4, -9.4], "PW6B95-D3(BJ)": [-9.4, -9.4, -9.3, -9.3], "PBE0-D3(BJ)": [-9.4, -9.4, -9.3, -9.3], "r²SCAN-D4": [-9.4, -9.4, -9.3, -9.3], "CCSD(T)": [-9.4, -9.4, -9.4, -9.4], "range": [0.0, 0.0, 0.1, 0.1]}, "ωB97M-V_log10_chance_per_collision": [0.0, 0.0, 0.0, -0.1], "ωB97M-V_limited_at_300_°C_by": "the reactants' meeting, so this is only a ceiling, and the need to line up can make the real rate far lower", "ωB97M-V_tunnelling_factor_at_the_highest_saddle": [1.0, 1.0, 1.0, 1.0]}, "doubts": ["A single product has to lose its energy in collisions, so at a reactor's low pressure the rate can be far lower, or the product may fall apart in another way.", "Some of these results are doubtful; see the notes after them."], "notes_on_the_results": {"doubts": ["Its highest saddle lies below the free reactants in electronic energy, where transition-state theory overstates the rate. No barrier was sought on the way into the complex before it."]}, "run_times": ["search over shapes, conformers and spins, with the learned potential OrbMol-v2, 3 runs (3 to 7 atoms): 13 to 25 s each on 4 vCPUs (AMD EPYC).", "ωB97X-D3(BJ) relaxations and vibrations, and single points in four functionals, in PySCF, 2 runs (3 to 4 atoms): 33 to 55 s each on 4 vCPUs (AMD EPYC).", "ωB97X-D3(BJ) relaxations and vibrations, and single points in four functionals, in PySCF (7 atoms): 333 s on 8 vCPUs (Intel Xeon).", "search for a reaction's path, with the learned potential OrbMol-v2 (7 atoms): 142 s on 16 vCPUs (AMD EPYC).", "ωB97X-D3(BJ) single points along a path, in PySCF (7 atoms): 197 s on 8 vCPUs (AMD EPYC).", "ωB97X-D3(BJ) saddle search and vibrations, and single points in four functionals, in PySCF (7 atoms): 1,835 s on 8 vCPUs (Intel Xeon).", "ωB97X-D3(BJ) relaxation of a complex, its vibrations, and single points in four functionals, in PySCF, 2 runs (7 atoms): 156 to 284 s each on 8 vCPUs (AMD EPYC, Intel Xeon).", "CCSD(T) in a triple-zeta basis, and MP2 in that and a quadruple-zeta one, in PySCF, 2 runs (7 atoms): 275 to 471 s each on 8 vCPUs (AMD EPYC).", "CCSD(T) in a triple-zeta basis, and MP2 in that and a quadruple-zeta one, in PySCF, 2 runs (3 to 4 atoms): 40 to 43 s each on 4 vCPUs (AMD EPYC)."]}